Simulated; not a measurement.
{"formula": "BaTa2O6", "space_group": "Pbam", "property": "elastic stiffness", "method": {"name": "r²SCAN, from the stresses under strains of about 1% with the atoms relaxed, at 0 K", "program": "dft", "known_error": "In our tests of r²SCAN on semiconductors and insulators without moments, the bulk modulus was typically 6% from the measured one (167 crystals), and the shear modulus 4%, mostly too high (57)."}, "notes": ["The constants are the independent ones, in Voigt's notation, with x along a and y in the plane of a and b.", "The first three moduli are a polycrystal's, as Hill's means of Reuss's and Voigt's bounds, and they give the sound speeds and the Debye temperature. The hydrostatic bulk modulus is a single crystal's, in the limit of zero pressure. The minimum conductivity is Cahill's estimate of what vibrations alone would carry in the same solid fully disordered, at high temperature, and isn't the crystal's.", "An elastically stable crystal can still have unstable vibrations.", "The values leave out spin–orbit coupling.", "The remaining notes are on the crystal's structure and ground state.", "In a wide-gap oxide of Ti, V, Nb, Ta, Mo or W, the gap in r²SCAN is typically 0 to 15% below the measured edge of absorption, by our tests."], "structure": {"cell": {"a": 6.096, "b": 10.451, "c": 3.916}, "sites": [["Ba", "2a", 0, 0, 0], ["Ta", "4h", 0.0513, 0.3503, 0.5], ["O", "4g", 0.086, 0.3474, 0], ["O", "4h", 0.1186, 0.8026, 0.5], ["O", "4h", 0.196, 0.5359, 0.5]], "relaxed_in": "r²SCAN", "starting_structure": "a guess, made by putting other elements into another crystal's structure, and relaxing or resizing it with learned potentials"}, "values": {"bulk_modulus_GPa": 137, "shear_modulus_GPa": 70.1, "young_modulus_GPa": 180, "poisson_ratio": 0.28, "elastically_stable": true, "elastic_constants_GPa": {"C11": 215, "C12": 114, "C13": 109, "C22": 148, "C23": 47.2, "C33": 439, "C44": 68.0, "C55": 94.2, "C66": 59.3}, "density_g_per_cm3": 7.92, "hydrostatic_bulk_modulus_GPa": 125, "bulk_modulus_bounds_GPa": [125, 149], "shear_modulus_bounds_GPa": [60.6, 79.7], "universal_anisotropy_index": 1.8, "bulk_over_shear_modulus": 1.96, "young_moduli_along_x_y_z_GPa": [115, 87.1, 382], "linear_compressibilities_along_x_y_z_per_TPa": [0.97, 5.56, 1.44], "longitudinal_sound_speed_km_per_s": 5.4, "transverse_sound_speed_km_per_s": 2.98, "mean_sound_speed_km_per_s": 3.32, "debye_temperature_K": 411, "minimum_lattice_thermal_conductivity_W_per_m_K": 1.1}, "measured": ["Measured on BaTa2O6 (hexagonal, P6/mmm): density 7.65 g/cm³ (experimental density)."], "ground_state": {"method": "r²SCAN", "program": "dft", "energy_above_hull_meV_per_atom": 0, "magnetic_order": "none"}, "run_times": {"this_property": ["r²SCAN relaxation in a fixed cell for the elastic constants, 7 runs (18 atoms, 80 k-points): from 11 s (3 steps) to 74 s (6 steps) on 16 vCPUs, summing to 4.2 min."]}}